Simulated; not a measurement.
{"formula": "VAt2", "space_group": "P-3m1", "property": "refractive index and optical absorption", "method": {"name": "r²SCAN+rVV10 by independent particles, moved to HSE06's gap, without excitons, local fields, phonons or spin–orbit coupling", "program": "dft", "known_error": "We have no test on magnets, and in our tests on 54 other crystals with direct gaps over 1.2 eV, it missed the refractive index measured below the gap by 3% on average."}, "notes": ["In a magnet one shift for all transitions is crude, and those within an ion's own shell, which colour many such crystals, are missing. Its magnetic order, with its orbitals, has less symmetry than the given structure, and so adds to any difference between polarisations. Domains, or warmth, would average that part out. Local fields would lower the index and the absorption most for light polarised perpendicular to its layers. In our tests on four layered semiconductors, that index less the one within the layers was 0.2 to 0.6 too high, so a large birefringence may be half the real one, and a small one many times too small or of the wrong sign. If p, d or f levels of At form a band edge, spin–orbit coupling mixes them, which can brighten a weak or forbidden transition, though not one that parity forbids, and can shrink the spread between polarisations.", "Spin–orbit coupling, which is left out, narrows the band gap by an estimated 0.27 eV, and may move the onsets by as much.", "The onsets share the error of HSE06's gap. In our tests on 44 magnetic insulators of 3d metals, HSE06 missed the measured gap, mostly an edge of absorption, by 0.7 eV on average, and was usually too wide.", "The remaining notes are on the crystal's structure and ground state.", "Nearly all the compounds of At from which the hull is built are copies of like elements' compounds, so a missing competing phase is likelier than usual.", "Spin–orbit coupling, left out unless a result names it, is strong in At. In our r²SCAN tests it raised four astatides' formation energies by 0.2 eV per At atom, lowered KAtF₄'s by as much, and narrowed the astatides' gaps by up to 0.9 eV.", "Without a U, the gap in r²SCAN+rVV10 of a compound with moments on an open d shell can be several times too narrow.", "With spin–orbit coupling a gap in r²SCAN+rVV10 is usually too narrow, so it needn't be nearer the real one than the gap without.", "r²SCAN+rVV10 can choose the wrong magnetic order, or give one to a crystal that really has none."], "caution": "Some of these results are doubtful; see the notes after them.", "structure": {"cell": {"a": 4.177, "c": 6.929}, "sites": [["V", "1a", 0, 0, 0], ["At", "2d", "1/3", "2/3", 0.2427]], "relaxed_in": "r²SCAN+rVV10", "starting_structure": "a guess, made by putting other elements into another crystal's structure, with its cell estimated from like compounds, by learned potentials and a fit to DFT's volumes"}, "values": {"refractive_index_at_long_wavelengths": 2.27, "electronic_permittivity": 5.14, "refractive_index_at_589_nm": 2.36, "refractive_index_at_589_nm_by_polarisation": {"across c": 2.4, "along c": 2.29}, "birefringence_at_long_wavelengths": 0.086, "birefringence_at_589_nm": 0.105, "abbe_number": 18, "onset_of_direct_absorption_at_1_per_μm_eV": 3.47, "onset_above_band_gap_eV": 0.1, "onset_of_direct_absorption_at_10_per_μm_eV": 3.71, "direct_absorption_at_589_nm_per_μm": 0, "efficiency_of_an_ideal_solar_cell_0.5_μm_thick_by_direct_absorption_percent": 1.3}, "ground_state": {"method": "r²SCAN+rVV10", "program": "dft", "energy_above_hull_meV_per_atom": 0, "magnetic_order": "antiferromagnetic", "kind_of_order_is_decided_in_this_method": false}, "notes_on_the_results": {"notes": ["Every transition is moved up by 1.45 eV, which makes the least direct gap 3.47 eV, as in HSE06. The band gap in HSE06 is 3.37 eV, and without phonons nothing is absorbed between the two.", "The transition across r²SCAN+rVV10's least direct gap is weak: its Kane energy 2|p|²/m is 0.13 eV, as a mean over polarisations (0.06 across c and 0.28 along c). The first transition at that point whose mean Kane energy is 1 eV or more lies 1.36 eV higher.", "Some polarisation reaches 1 per μm at 3.47 eV, and at 3.56 eV all of them do, a spread of 0.09 eV. By axis, it is first reached at 3.48 eV across c and 3.47 eV along c.", "Up to 10 eV, the mean ε₂, smoothed by 0.1 eV, has peaks of 1.8 at 3.8 eV, 8.0 at 6.3 eV and 7.8 at 8.8 eV.", "The order of its spins splits polarisations that the given structure makes alike, so the spread of the onsets is unsure, and the birefringence may owe something to that order.", "The remaining notes are on the crystal's structure and ground state.", "In its magnetic order, a distortion strains the crystal by up to 0.6% and shifts atoms by up to 0.03 Å, which is averaged out in the structure that is given."]}, "run_times": {"this_property": ["HSE06 single point with band energies (12 atoms, 20 k-points, bands at 8 k-points, spin-polarised): 5.3 min on 16 vCPUs (Intel Xeon).", "r²SCAN+rVV10 single point with independent-particle optics, 2 runs (12 atoms, 144 k-points, spin-polarised): 2.1 min (1 k-point for the optics, 45 empty bands) and 97 min (92 empty bands, k·p interpolation between the k-points) on 16 vCPUs (Intel Xeon).", "Together these used 28 vCPU-hours."]}}